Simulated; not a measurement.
{"formula": "SrPdPt2O6", "space_group": "Cmmm", "property": "lattice thermal conductivity", "of": {"temperature_K": 300}, "method": {"name": "the phonons' Boltzmann equation with three-phonon, four-phonon and isotope scattering, and wave-like tunnelling between branches, on forces from r²SCAN", "program": "The DFT code, phono3py 4.13 and FourPhonon 1.3, with our own scripts for the force constants", "known_error": "In our test of r²SCAN near 300 K on 44 crystals that are bonded in three dimensions, it lay typically 13% above single crystals' measured values and 50% above polycrystals', and one in ten was off by a factor of 2."}, "notes": ["The conductivity is a mean over directions, for the perfect lattice as it is at 0 K, whether or not that survives to this temperature.", "The force constants were fitted to the forces in 128 randomly displaced supercells, with Born charges found by perturbation theory with r²SCAN.", "The strongest bonds set the cubic forces' share, which says little of a loosely held atom.", "The carriers' medians are weighted by the heat that each mode carries, and that of the free path needn't be the product of the other two. These medians follow whichever modes still carry the heat, so more scattering can raise them.", "Branches are counted from the lowest at each wavevector.", "The phonons' mesh has 910 wavevectors, and a listed mode's share of the heat is that of all its equivalent wavevectors together. The modes nearest Γ also stand for the longer waves that the mesh misses, so their shares, and those of the lowest frequencies, depend on the mesh.", "The grains' walls are taken to scatter every phonon. The values by axis within one grain include tunnelling.", "The crystal is taken as perfectly ordered, and any mixing of its elements on one kind of site, as in a solid solution, would usually lower the conductivity, and greatly if their masses differ widely.", "Wavevectors q are in the reciprocal axes of the conventional cell.", "The values leave out spin–orbit coupling."], "caution": "The crystal's structure or ground state is in some doubt; see the notes after the results.", "structure": {"cell": {"a": 7.347, "b": 10.41, "c": 3.219}, "sites": [["Sr", "2a", 0, 0, 0], ["Pd", "2b", 0.5, 0, 0], ["Pt", "4f", 0.25, 0.25, 0.5], ["O", "4j", 0, 0.1731, 0.5], ["O", "8p", 0.202, 0.3676, 0]], "relaxed_in": "r²SCAN", "starting_structure": "a guess, made by putting other elements into another crystal's structure, and relaxing or resizing it with learned potentials"}, "values": {"conductivity_W_per_m_K": 39, "conductivity_by_axis_W_per_m_K": {"a": 35, "b": 30, "c": 51}, "isotopically_pure_conductivity_W_per_m_K": 40, "conductivity_in_100_nm_grains_W_per_m_K": 17, "conductivity_by_axis_within_one_100_nm_grain_W_per_m_K": {"a": 15, "b": 12, "c": 24}, "frequency_below_which_heat_is_carried_in_100_nm_grains_cm-1": {"50%": 114, "90%": 247}, "percent_of_heat_by_the_lowest_three_branches_in_100_nm_grains": 49, "lattice_thermal_diffusivity_mm2_per_s": 15, "isochoric_heat_capacity_MJ_per_m3_K": 2.53, "heat_carriers": {"median_free_path_nm": 170, "median_speed_km_per_s": 2.8, "median_lifetime_ps": 49, "percent_of_heat_capacity_that_carries_half_the_heat": 1.5}, "frequency_below_which_heat_is_carried_cm-1": {"50%": 68, "90%": 176}, "percent_of_heat_by_frequency_cm-1": {"0 to 50": 32, "50 to 75": 22, "75 to 100": 13, "100 to 125": 9, "125 to 150": 8, "150 to 175": 6, "175 to 200": 3, "200 to 225": 2, "225 to 250": 2, "over 250": 4}, "percent_of_heat_by_branch": {"1": 24, "2": 24, "3": 25, "4": 4, "5": 4, "6": 4, "7 to 30": 16}, "modes_that_carry_the_most_heat": [{"branch": 3, "at": "q = (0, 0, 1/13)", "equivalent_wavevectors": 2, "frequency_cm-1": 44, "speed_km_per_s": 5.4, "lifetime_ps": 200, "percent_of_heat": 2.4}, {"branch": 3, "at": "q = (1/7, 1/5, 1/13)", "equivalent_wavevectors": 8, "frequency_cm-1": 64, "speed_km_per_s": 5.3, "lifetime_ps": 77, "percent_of_heat": 2.4}, {"branch": 1, "at": "q = (1/7, 1/5, 1/13)", "equivalent_wavevectors": 8, "frequency_cm-1": 31, "speed_km_per_s": 2.7, "lifetime_ps": 260, "percent_of_heat": 2.1}, {"branch": 3, "at": "q = (1/7, 0, 1/13)", "equivalent_wavevectors": 4, "frequency_cm-1": 54, "speed_km_per_s": 5.2, "lifetime_ps": 120, "percent_of_heat": 2.1}, {"branch": 3, "at": "q = (0, 1/5, 0)", "equivalent_wavevectors": 2, "frequency_cm-1": 37, "speed_km_per_s": 5.7, "lifetime_ps": 200, "percent_of_heat": 2.0}, {"branch": 3, "at": "q = (0, 1/5, 1/13)", "equivalent_wavevectors": 4, "frequency_cm-1": 53, "speed_km_per_s": 5.2, "lifetime_ps": 120, "percent_of_heat": 2.0}, {"branch": 2, "at": "q = (1/7, 1/5, 0)", "equivalent_wavevectors": 4, "frequency_cm-1": 27, "speed_km_per_s": 2.9, "lifetime_ps": 370, "percent_of_heat": 1.8}, {"branch": 3, "at": "q = (1/7, 0, 0)", "equivalent_wavevectors": 2, "frequency_cm-1": 41, "speed_km_per_s": 6.3, "lifetime_ps": 140, "percent_of_heat": 1.7}], "heat_capacity_weighted_anharmonic_linewidth_percent_of_frequency": 0.46, "cubic_forces_at_classical_thermal_displacements_percent_of_harmonic": 14, "four_phonon_percent_of_heat_carrying_phonons_scattering": 8, "tunnelling_percent_of_conductivity": 0}, "ground_state": {"method": "r²SCAN", "program": "dft", "energy_above_hull_meV_per_atom": 1, "magnetic_order": "none"}, "notes_on_the_results": {"notes": ["The conductivity would be 9% higher without four-phonon scattering, and unchanged in the relaxation-time approximation.", "Our own correction for the longest sound waves, which phono3py's mesh samples poorly, gives 12% of the conductivity.", "By the fitted force constants, the lowest optical mode at Γ is 111 cm⁻¹, moving the atoms mostly along c, with 72% of its kinetic energy on Sr and 12% on Pd; and the lowest mode of the waves that double the cell, at q = (1/2, 1/2, 0), is 52 cm⁻¹, moving the atoms mostly along c, with 55% of its kinetic energy on Pt, 28% on Sr and 17% on O. A mode can be low because its atoms are heavy, so these shares needn't show which atom is held most loosely.", "A separate calculation of its harmonic spectrum, by frozen waves, found no imaginary mode at its own wavevectors.", "The remaining notes are on the crystal's structure and ground state.", "In r²SCAN, a gap as narrow as this crystal's is often half the real one, or less."]}, "run_times": {"this_property": ["Drawing of randomly displaced supercells: 2 s on 4 vCPUs (AMD EPYC).", "r²SCAN single point, 132 runs: from 14 s (50 atoms, 3×3×3 k-mesh) to 49 s (50 atoms, 80 k-points) on 16 vCPUs (AMD EPYC), summing to 51 min.", "r²SCAN DFPT permittivity and Born charges with their ground state (10 atoms, 300 k-points, further k-points of its own for the field's response): 33 s on 16 vCPUs (AMD EPYC).", "phono3py and FourPhonon, phonon Boltzmann transport with three-phonon scattering and randomly sampled four-phonon processes, after a fit of force constants to given forces (10 atoms, 910 three-phonon q-points): 5.6 min on 16 vCPUs (AMD EPYC).", "Together these used 15 vCPU-hours."]}}